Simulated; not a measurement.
{"formula": "K2NaLuP2", "space_group": "Ibam", "property": "effective masses", "method": {"name": "r²SCAN+rVV10 without spin–orbit coupling or phonons, as the bare bands' conductivity masses, averaged over each edge's carriers at 300 K", "program": "The DFT code and BoltzTraP2 26.3.1", "known_error": "In our tests against HSE06 with spin–orbit coupling, r²SCAN's mean masses were 8% off for the electrons of 12 semiconductors and 13% off for the holes of nine, which were mostly too light."}, "notes": ["A carrier's mass is the harmonic mean over directions.", "The distance to the next band is the least at one k-point, among the states within 0.1 eV of the edge.", "Coordinates of k are in the reciprocal axes of the conventional cell.", "The remaining notes are on the crystal's structure and ground state.", "The gap in r²SCAN+rVV10 is typically 20 to 30% too narrow, by our tests."], "caution": "Some of these results are doubtful; see the notes after them.", "structure": {"cell": {"a": 6.813, "b": 14.737, "c": 6.783}, "sites": [["K", "8j", 0.2081, 0.1827, 0], ["Na", "4a", 0, 0, 0.25], ["Lu", "4b", 0.5, 0, 0.25], ["P", "8j", 0.22, 0.4032, 0]], "relaxed_in": "r²SCAN+rVV10", "starting_structure": "a guess, made by putting other elements into another crystal's structure, and relaxing or resizing it with learned potentials"}, "values": {"electron_mass_mₑ": 1.0, "electron_masses_by_direction_mₑ": {"along b": 0.92, "along c": 0.92, "along a": 1.2}, "electron_density_of_states_mass_mₑ": 1.2, "effective_density_of_conduction_states_at_300_K_per_cm3": 3.2e+19, "conduction_bottom_at": "zone-boundary point k = (0, 1, 0)", "distance_to_the_next_conduction_band_eV": 0.02, "hole_mass_mₑ": 1.2, "hole_masses_by_direction_mₑ": {"along c": 0.65, "along a": 1.1, "along b": 34}, "hole_density_of_states_mass_mₑ": 2.3, "effective_density_of_valence_states_at_300_K_per_cm3": 9e+19, "valence_top_at": "near k = (0.5, 0, 0)", "distance_to_the_next_valence_band_eV": 0.54}, "ground_state": {"method": "r²SCAN+rVV10", "program": "dft", "energy_above_hull_meV_per_atom": 1, "magnetic_order": "none"}, "notes_on_the_results": {"notes": ["HSE06 puts the conduction bottom at Γ, so the electrons' masses may differ from these."]}, "run_times": {"this_property": ["r²SCAN+rVV10 single point with band energies, 5 runs (12 atoms, 32 k-points): from 5 s (bands at 32 k-points) to 40 s (bands at 320 k-points) on 16 vCPUs (Intel Xeon), summing to 1.8 min.", "r²SCAN+rVV10 single point with band energies, 2 runs (12 atoms, 32 k-points): 9 s (bands at 1 k-point) and 19 s (bands at 20 k-points) on 4 vCPUs (Intel Xeon).", "BoltzTraP2, band interpolation and Boltzmann transport (12 atoms, 5 bands, 423 irreducible k-points): 12 s on 4 vCPUs (AMD EPYC).", "Together these used 32 vCPU-minutes."]}}